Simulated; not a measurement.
{"material": "Cmcm Y₃Ge₄(001) on Fm-3m Li₂S(111)", "family": "metals on semiconductors and insulators", "design": {"substrate": "Li2S", "film": "Y3Ge4", "fit": 1}, "method": "One abrupt interface between two stoichiometric slabs in vacuum, at 0 K, with the film strained to the substrate. Indices are on the axes of each space group's standard setting. Each crystal was relaxed beforehand in r²SCAN+rVV10 in VASP. The learned potential PET-MAD ranked its faces and endings, and with D3 chose the arrangement, and but for magnetic metals and some other magnets set the film's thinning and inner displacements and each slab's far face, which DFT holds as they are. r²SCAN+rVV10 in our DFT code (PAW, 480 eV, dipole correction) relaxed up to 6 Å on each side of the interface, and the same atoms of each slab alone, for up to three pairs of endings. The values are those of the pair with the highest work of separation less the cost of its two cuts, which is the potential's less what the bare slabs gain in DFT. Band edges are those of the unstrained bulk crystals in HSE06, plus any spin–orbit shift from r²SCAN in VASP, lined up by the atoms' potentials in each slab's middle, and followed to the interface along any field there.", "check_against_measurements": {"summary": "The barriers were compared with published measurements on 249 pairs, whatever face was measured and with a pair's two barriers related by its measured gap, and were 0.45 eV off for electrons and 0.53 for holes (root mean square), with the largest misses on wide gaps. Their differences between two substrates under one metal beat predicting none, though for electrons only narrowly without the gaps of over 5 eV, but those between two metals on one substrate didn't: they were 0.44 eV off against 0.38, though 70% of those measured at 0.2 eV or more had the right sign. The works were compared with those of 62 pairs, mostly from liquid drops on ceramics or glass and then raised by 28% (the median by which the solid metals' calculated surface energies exceed their liquids' measured surface tensions), and were 0.76 J/m² too high on average, most of all on nitrides, SiC and diamond, and their differences were worse than predicting none (1.04 against 0.54 J/m²). The dipole is unchecked. Where two metals' barriers were calculated to differ by 0.65 eV or more, the measured difference was typically a third of that, so a ranking of metals is the calculation's, and may not hold in real contacts. The 25 electron barriers that were calculated at 0.6 eV or less, with 1.5 eV or more for holes, were 0.5 eV too low on average. About a fifth of the library was added after this comparison: most of its magnets, ordered alloys and semimetals, every crystal of over 24 atoms, and those with Pr, Nd or a noble gas. Eleven electron barriers with those metals, seven of them Cr's, were then 0.77 eV off, or 0.43 without Cr on BN, which was 2.2 eV too low. Three more were stopped unfinished.", "properties": {"electron barrier": {"bar": "missed, with an error in a change of substrate of 0.63 eV, against a bar of 0.40 and 1.31 for predicting no change", "least_change_taken_as_resolved": "0.65 eV"}, "hole barrier": {"bar": "missed, with an error in a change of substrate of 0.80 eV, against a bar of 0.40 and 1.71 for predicting no change", "least_change_taken_as_resolved": "0.8 eV"}}, "failed": {"a barrier's change between two metals on one substrate": "an error of 0.44 eV, against a bar of 0.40 and 0.38 for predicting no change", "work of separation": "an error in a change of 1.04 J/m², against a bar of 0.45 and 0.54 for predicting no change"}}, "known_limit": "Against measurements of liquid metals on crystals with a gap, this method's works of separation did worse than predicting no change. They are those of ideal, clean faces, and can be many times the measured ones, above all on diamond, SiC and nitrides. Our DFT code often warns that a k-mesh, which is shifted off Γ, lacks the crystal's symmetry. For 107 bulk crystals with that warning, the HSE06 gaps were within 0.1 eV of VASP's. Its effect on the slabs is untested.", "warnings": ["Nothing tests how far the two crystals would react in time, or whether this interface could be grown. Other faces, endings or oxygen contents can give very different values."], "caution": "Some of these results are doubtful; see the notes after them.", "substrate": {"formula": "Li2S", "space_group": "Fm-3m", "lattice_lengths_A": [5.66, 5.66, 5.66], "face": "(111)", "cells_in_the_ending": 1, "outer_planes_before_relaxing": "Li, S at 0.8 Å, Li at 1.6 Å", "on_the_relaxed_bare_face": "each element's outermost atom lies at a depth of 0.0 Å for Li and 0.7 Å for S", "hse06_gap_eV": 4.32, "r2scan_rvv10_gap_without_spin_orbit_coupling_eV": 3.8, "spin_orbit_coupling_included": false, "bare_ionisation_energy_eV": 5.18, "bare_electron_affinity_eV": 0.85}, "film": {"formula": "Y3Ge4", "space_group": "Cmcm", "lattice_lengths_A": [4.066, 10.633, 14.208], "face": "(001)", "cells_in_the_ending": 1, "outer_planes_before_relaxing": "YGe, YGe at 2.2 Å", "on_the_relaxed_bare_face": "each element's outermost atom lies at a depth of 0.0 Å for Y and 0.0 Å for Ge", "note": "The lattice lengths are the unstrained crystal's, and the bare levels the strained film's.", "bare_work_function_eV": 2.88}, "fit": "4 cells of Y₃Ge₄(001) on 6 of Li₂S(111), with [100] along [10-1], in 83.2 Å² and 164 atoms; the film is strained by −1.6% and −2.2% in the plane and +1.6% along its normal", "values": {"electron_barrier_eV": 1.06, "hole_barrier_eV": 3.27, "work_of_separation_J_per_m2": 0.74, "shortest_distance_across_A": 2.58, "interface_dipole_eV": 0.97}, "standard_errors": {}, "definitions": {"electron_barrier_eV": "The substrate's conduction edge less the Fermi level.", "hole_barrier_eV": "The Fermi level less the substrate's valence edge.", "work_of_separation_J_per_m2": "The energy to part the interface into two relaxed slabs, with the film still strained.", "shortest_distance_across_A": "The shortest distance between an atom of the substrate and one of the film.", "interface_dipole_eV": "How far joining raises the film's levels against the substrate's, from where a common vacuum level puts them."}, "search": ["the learned potential PET-MAD, with D3's dispersion, relaxed 48 placings of 3 pairs of endings, and has a work of separation of 1.03 J/m² for this one", "Li₂S ends, before relaxing and in one cell of its face, in Li, S at 0.8 Å, Li at 1.6 Å", "Y₃Ge₄ ends, before relaxing and in one cell of its face, in YGe, YGe at 2.2 Å"], "other_endings": ["in the same DFT with Y₃Ge₄ ending in YGe, Ge at 1.5 Å, YGe at 3.0 Å, which ranks 0.27 J/m² behind: electron barrier 1.64 eV, hole barrier 2.68 eV, dipole +1.58 eV and work of separation 0.53 J/m², with a bare work function of 4.08 eV for Y₃Ge₄ and Ge–Li nearest across (its joined cell's furthest atom, of Li, moved 0.73 Å)", "in the same DFT with Y₃Ge₄ ending in Ge, YGe at 1.5 Å, which ranks 0.36 J/m² behind: electron barrier 2.75 eV, hole barrier 1.58 eV, dipole +0.86 eV and work of separation 0.34 J/m², with a bare work function of 4.46 eV for Y₃Ge₄ and Ge–Li nearest across (its joined cell's furthest atom, of Ge, moved 0.69 Å)"], "bonding": "shortest distance across 2.58 Å (Ge–Li, the film's atom first); contacts within 1.17 times their covalent radii and 0.7 Å of both atoms' shortest: Ge–Li 9.6 per nm² at 2.58–2.83 Å, Y–S 4.8 per nm² at 2.76–3.27 Å, Y–Li 12.0 per nm² at 2.96–3.53 Å", "structure": {"cell_A": [[4.002, 0.0, 0.0], [0.0, 20.795, 0.0], [0.0, 0.0, 46.08]], "symbols": "Li S Li Li S Li Li S Li Li S Li Li S Li Li S Li Li S Li Li S Li Li S Li Li S Li Li S Li Li S Li Li S Li Li S Li Li S Li Li S Li Li S Li Li S Li Li S Li Li S Li Li S Li Li S Li Li S Li Li S Li Li S Li Li S Li Li S Li Li S Li Li S Li Li S Li Li S Li Li S Li Li S Li Li S Li Li S Li Li S Li Ge Y Ge Y Ge Ge Y Ge Y Ge Y Ge Ge Y Ge Y Ge Y Ge Ge Y Ge Y Ge Y Ge Ge Y Ge Y Ge Y Ge Ge Y Ge Y Ge Y Ge Ge Y Ge Y Ge Y Ge Ge Y Ge Y Ge Y Ge Ge Y", "substrate_atoms": 108, "positions_from_the_learned_potential_A": [[0.0, 0.0, 6.76], [2.0, 1.16, 7.42], [0.0, 2.31, 8.26], [2.0, 1.15, 9.88], [0.0, 2.31, 10.7], [4.0, -0.0, 11.5], [0.0, 2.31, 13.14], [4.0, -0.0, 13.95], [2.0, 1.16, 14.77], [4.0, -0.0, 16.4], [2.0, 1.16, 17.22], [0.0, 2.31, 18.04], [2.0, 1.16, 19.67], [3.97, 2.35, 20.48], [3.89, 0.02, 21.16], [3.82, 2.34, 22.85], [3.57, 0.09, 23.49], [1.53, 0.95, 24.18], [2.0, 3.47, 6.76], [0.0, 4.62, 7.42], [2.0, 5.78, 8.26], [0.0, 4.62, 9.88], [2.0, 5.78, 10.7], [2.0, 3.47, 11.5], [2.0, 5.78, 13.14], [2.0, 3.47, 13.95], [4.0, 4.62, 14.77], [2.0, 3.47, 16.4], [0.0, 4.62, 17.22], [2.0, 5.78, 18.04], [0.0, 4.62, 19.67], [2.0, 5.77, 20.61], [1.94, 3.47, 21.32], [2.0, 5.92, 23.1], [1.88, 3.3, 23.94], [3.92, 4.61, 24.56], [0.0, 6.93, 6.76], [2.0, 8.09, 7.42], [0.0, 9.24, 8.26], [2.0, 8.09, 9.88], [0.0, 9.24, 10.7], [4.0, 6.93, 11.5], [0.0, 9.24, 13.14], [4.0, 6.93, 13.95], [2.0, 8.09, 14.77], [4.0, 6.93, 16.4], [2.0, 8.09, 17.22], [0.0, 9.24, 18.04], [2.0, 8.09, 19.67], [0.07, 9.21, 20.46], [3.99, 6.92, 21.32], [0.36, 9.13, 22.83], [0.02, 7.0, 23.98], [2.96, 9.09, 25.21], [2.0, 10.4, 6.76], [0.0, 11.55, 7.42], [2.0, 12.71, 8.26], [0.0, 11.55, 9.88], [2.0, 12.71, 10.7], [2.0, 10.4, 11.5], [2.0, 12.71, 13.14], [2.0, 10.4, 13.95], [4.0, 11.55, 14.77], [2.0, 10.4, 16.4], [4.0, 11.55, 17.22], [2.0, 12.71, 18.04], [4.0, 11.55, 19.67], [2.04, 12.74, 20.48], [2.11, 10.41, 21.15], [2.19, 12.73, 22.85], [2.44, 10.46, 23.48], [0.48, 11.34, 24.17], [0.0, 13.87, 6.76], [2.0, 15.02, 7.42], [0.0, 16.18, 8.26], [2.0, 15.02, 9.88], [0.0, 16.17, 10.7], [4.0, 13.86, 11.5], [0.0, 16.17, 13.14], [4.0, 13.86, 13.95], [2.0, 15.02, 14.77], [4.0, 13.86, 16.4], [2.0, 15.02, 17.22], [0.0, 16.17, 18.04], [2.0, 15.02, 19.67], [4.0, 16.17, 20.61], [0.06, 13.87, 21.33], [4.0, 16.3, 23.11], [0.11, 13.69, 23.93], [2.06, 14.99, 24.59], [2.0, 17.33, 6.76], [0.0, 18.49, 7.42], [2.0, 19.64, 8.26], [0.0, 18.48, 9.88], [2.0, 19.64, 10.7], [2.0, 17.33, 11.5], [2.0, 19.64, 13.14], [2.0, 17.33, 13.95], [4.0, 18.48, 14.77], [2.0, 17.33, 16.4], [4.0, 18.48, 17.22], [2.0, 19.64, 18.04], [4.0, 18.48, 19.67], [1.93, 19.61, 20.46], [2.0, 17.32, 21.33], [1.64, 19.54, 22.84], [1.96, 17.4, 23.97], [3.12, 19.45, 25.19], [1.04, 13.39, 39.32], [3.04, 15.67, 38.22], [1.04, 17.92, 37.96], [3.05, 18.67, 35.93], [1.04, 16.28, 36.01], [1.05, 17.92, 33.95], [3.05, 15.72, 33.74], [1.05, 13.98, 32.36], [1.06, 17.41, 31.0], [3.06, 15.21, 30.85], [1.08, 14.48, 28.84], [3.07, 16.85, 28.77], [3.14, 15.21, 26.9], [1.13, 17.33, 26.58], [1.04, 3.0, 39.32], [3.04, 5.27, 38.22], [1.04, 7.52, 37.96], [3.05, 8.27, 35.93], [1.04, 5.89, 36.01], [1.05, 7.52, 33.95], [3.05, 5.32, 33.74], [1.05, 3.58, 32.36], [1.03, 7.02, 31.0], [3.03, 4.81, 30.84], [1.02, 4.07, 28.83], [3.02, 6.45, 28.77], [2.96, 4.81, 26.91], [0.96, 6.92, 26.56], [3.05, 8.2, 39.32], [1.04, 10.47, 38.22], [3.05, 12.72, 37.96], [1.05, 13.47, 35.93], [3.05, 11.09, 36.01], [3.05, 12.72, 33.95], [1.05, 10.52, 33.74], [3.05, 8.78, 32.36], [3.03, 12.18, 30.98], [1.01, 10.01, 30.76], [2.97, 9.3, 28.72], [0.97, 11.64, 28.65], [0.95, 10.07, 26.68], [2.97, 12.28, 26.49], [3.05, 18.59, 39.32], [1.04, 0.07, 38.22], [3.05, 2.32, 37.96], [1.05, 3.07, 35.93], [3.05, 0.69, 36.01], [3.05, 2.32, 33.95], [1.05, 0.13, 33.74], [3.05, 19.17, 32.36], [3.06, 1.79, 30.98], [1.08, 20.41, 30.77], [3.12, 19.7, 28.72], [1.11, 1.24, 28.64], [1.13, 20.45, 26.68], [3.12, 1.88, 26.46]], "relaxed_positions_A": [[0.0, 0.0, 6.76], [2.0, 1.16, 7.42], [0.0, 2.31, 8.26], [2.0, 1.15, 9.88], [0.0, 2.31, 10.7], [4.0, 0.0, 11.5], [0.0, 2.31, 13.14], [4.0, 0.0, 13.95], [2.0, 1.16, 14.77], [4.0, 0.0, 16.4], [2.0, 1.16, 17.22], [0.0, 2.31, 18.04], [2.0, 1.16, 19.67], [3.97, 2.34, 20.46], [3.89, 0.02, 21.17], [3.82, 2.33, 22.86], [3.59, 0.07, 23.48], [1.54, 0.95, 24.24], [2.0, 3.47, 6.76], [0.0, 4.62, 7.42], [2.0, 5.78, 8.26], [0.0, 4.62, 9.88], [2.0, 5.78, 10.7], [2.0, 3.47, 11.5], [2.0, 5.78, 13.14], [2.0, 3.47, 13.95], [4.0, 4.62, 14.77], [2.0, 3.47, 16.4], [0.0, 4.62, 17.22], [2.0, 5.78, 18.04], [0.0, 4.62, 19.67], [2.0, 5.78, 20.59], [1.94, 3.47, 21.35], [2.02, 5.9, 23.14], [1.89, 3.32, 23.9], [3.93, 4.6, 24.59], [0.0, 6.93, 6.76], [2.0, 8.09, 7.42], [0.0, 9.24, 8.26], [2.0, 8.09, 9.88], [0.0, 9.24, 10.7], [4.0, 6.93, 11.5], [0.0, 9.24, 13.14], [4.0, 6.93, 13.95], [2.0, 8.09, 14.77], [4.0, 6.93, 16.4], [2.0, 8.09, 17.22], [0.0, 9.24, 18.04], [2.0, 8.09, 19.67], [0.08, 9.21, 20.44], [4.0, 6.92, 21.36], [0.38, 9.14, 22.85], [0.05, 7.01, 23.97], [2.94, 9.14, 25.28], [2.0, 10.4, 6.76], [0.0, 11.55, 7.42], [2.0, 12.71, 8.26], [0.0, 11.55, 9.88], [2.0, 12.71, 10.7], [2.0, 10.4, 11.5], [2.0, 12.71, 13.14], [2.0, 10.4, 13.95], [4.0, 11.55, 14.77], [2.0, 10.4, 16.4], [4.0, 11.55, 17.22], [2.0, 12.71, 18.04], [4.0, 11.55, 19.67], [2.03, 12.74, 20.46], [2.12, 10.41, 21.17], [2.19, 12.71, 22.86], [2.44, 10.46, 23.48], [0.48, 11.34, 24.24], [0.0, 13.87, 6.76], [2.0, 15.02, 7.42], [0.0, 16.18, 8.26], [2.0, 15.02, 9.88], [0.0, 16.17, 10.7], [4.0, 13.86, 11.5], [0.0, 16.17, 13.14], [4.0, 13.86, 13.95], [2.0, 15.02, 14.77], [4.0, 13.86, 16.4], [2.0, 15.02, 17.22], [0.0, 16.17, 18.04], [2.0, 15.02, 19.67], [4.0, 16.18, 20.59], [0.06, 13.87, 21.35], [3.98, 16.3, 23.15], [0.11, 13.71, 23.91], [2.06, 14.99, 24.61], [2.0, 17.33, 6.76], [0.0, 18.49, 7.42], [2.0, 19.64, 8.26], [0.0, 18.48, 9.88], [2.0, 19.64, 10.7], [2.0, 17.33, 11.5], [2.0, 19.64, 13.14], [2.0, 17.33, 13.95], [4.0, 18.48, 14.77], [2.0, 17.33, 16.4], [4.0, 18.48, 17.22], [2.0, 19.64, 18.04], [4.0, 18.48, 19.67], [1.93, 19.61, 20.45], [2.0, 17.32, 21.36], [1.64, 19.55, 22.86], [1.95, 17.41, 23.97], [3.13, 19.52, 25.27], [1.04, 13.43, 39.39], [3.04, 15.71, 38.28], [1.04, 17.96, 38.02], [3.04, 18.71, 36.0], [1.04, 16.32, 36.07], [1.04, 17.96, 34.01], [3.04, 15.76, 33.81], [1.04, 14.01, 32.43], [1.05, 17.4, 31.08], [3.06, 15.21, 30.91], [1.08, 14.47, 28.93], [3.07, 16.85, 28.82], [3.16, 15.22, 26.94], [1.15, 17.31, 26.61], [1.04, 3.04, 39.39], [3.04, 5.31, 38.28], [1.04, 7.56, 38.02], [3.04, 8.31, 36.0], [1.04, 5.93, 36.07], [1.04, 7.56, 34.01], [3.04, 5.36, 33.81], [1.04, 3.62, 32.43], [1.03, 7.0, 31.08], [3.02, 4.82, 30.91], [1.0, 4.07, 28.93], [3.01, 6.45, 28.81], [2.93, 4.81, 26.95], [0.93, 6.9, 26.59], [3.04, 8.23, 39.39], [1.04, 10.51, 38.28], [3.04, 12.76, 38.02], [1.04, 13.51, 36.0], [3.04, 11.12, 36.07], [3.04, 12.76, 34.01], [1.04, 10.56, 33.81], [3.04, 8.82, 32.43], [3.01, 12.17, 31.06], [1.0, 10.0, 30.84], [2.96, 9.3, 28.78], [0.95, 11.65, 28.72], [0.93, 10.09, 26.74], [2.95, 12.3, 26.58], [3.04, 18.63, 39.39], [1.04, 0.11, 38.28], [3.04, 2.36, 38.02], [1.04, 3.11, 36.0], [3.04, 0.73, 36.07], [3.04, 2.36, 34.01], [1.04, 0.16, 33.81], [3.04, 19.21, 32.43], [3.07, 1.77, 31.06], [1.08, 20.4, 30.84], [3.12, 19.7, 28.79], [1.12, 1.25, 28.72], [1.14, 20.49, 26.74], [3.13, 1.89, 26.57]], "largest_force_eV_per_A": 0.074}, "notes_on_the_results": {"warnings": ["The joined cell has rearranged, moving an atom of Li in Li₂S by 1.6 Å, and another search could end elsewhere."]}, "run_times": ["structure search with the learned potential PET-MAD and D3 (164 atoms): 628 s on 16 vCPUs (AMD EPYC).", "r²SCAN+rVV10 potentials and edges of a bulk crystal in our DFT code (3 atoms): 6 s on 16 vCPUs (AMD EPYC).", "HSE06 band edges of a bulk crystal in our DFT code (3 atoms): 5 s on 16 vCPUs (AMD EPYC).", "r²SCAN+rVV10 relaxation of a slab in our DFT code, 7 runs (56 to 164 atoms): 34 to 455 s each on 16 vCPUs (AMD EPYC, Intel Xeon).", "r²SCAN+rVV10 single point of a slab in our DFT code, 7 runs (56 to 164 atoms): 28 to 320 s each on 16 vCPUs (AMD EPYC)."]}